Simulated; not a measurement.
{"formula": "CsRbTiTe3", "space_group": "C2/m", "property": "effective masses", "method": {"name": "r²SCAN+rVV10 without spin–orbit coupling or phonons, as the bare bands' conductivity masses, averaged over each edge's carriers at 300 K", "program": "The DFT code and BoltzTraP2 26.3.1"}, "notes": ["A carrier's mass is the harmonic mean over directions.", "The distance to the next band is the least at one k-point, among the states within 0.1 eV of the edge.", "Spin–orbit coupling on its heavy atoms can change the masses markedly.", "Values are capped at 50 mₑ. A heavier mass is only rough, and the interpolation's noise can make it far too light.", "The remaining notes are on the crystal's structure and ground state.", "Without spin–orbit coupling, a narrow gap in r²SCAN+rVV10 of a compound of Sb, Te, Hg or Tl can be too wide as well as too narrow."], "caution": "Some of these results are doubtful; see the notes after them.", "values": {"electron_mass_mₑ": 3.3, "electron_masses_by_direction_mₑ": {"along b": 1.1, "at 15° from the normal to the ab plane": 47, "at 15° from a": "over 50"}, "electron_density_of_states_mass_mₑ": 5.9, "effective_density_of_conduction_states_at_300_K_per_cm3": 3.6e+20, "conduction_bottom_at": "Γ", "distance_to_the_next_conduction_band_eV": 0.58, "hole_mass_mₑ": 1.7, "hole_masses_by_direction_mₑ": {"at 2° from the normal to the ab plane": 1.2, "at 2° from a": 1.9, "along b": 2.7}, "hole_density_of_states_mass_mₑ": 1.8, "effective_density_of_valence_states_at_300_K_per_cm3": 5.8e+19, "valence_top_at": "Γ", "distance_to_the_next_valence_band_eV": 0.09}, "structure": {"cell": {"a": 14.81, "b": 7.736, "c": 10.811, "beta": 123.57}, "sites": [["Cs", "4i", 0.1954, 0, 0.8273], ["Rb", "4i", 0.41, 0, 0.6358], ["Ti", "4i", 0.1177, 0, 0.1833], ["Te", "4g", 0, 0.2579, 0], ["Te", "4i", 0.1145, 0, 0.4161], ["Te", "4i", 0.3105, 0, 0.2439]], "relaxed_in": "r²SCAN+rVV10", "starting_structure": "a guess, made by putting other elements into another crystal's structure, and relaxing or resizing it with learned potentials"}, "ground_state": {"method": "r²SCAN+rVV10", "program": "dft", "energy_above_hull_meV_per_atom": 18, "magnetic_order": "none"}, "notes_on_the_results": {"notes": ["Electrons, whose edge lies at Γ: 1.13 mₑ along b, 46.7 at 15° from the normal to the ab plane and 140 at 15° from a, with a harmonic mean of 3.29. Their density-of-states mass, with all bands and valleys, is 5.86 mₑ. At the edge's own wavevector, the next band lies 0.64 eV higher. Among the states within 0.1 eV of the edge, that vertical distance falls to about 0.58 eV."], "on_the_method": {"known_error": "We have no test on bands as narrow as its electrons', whose masses depend strongly on the functional, and whose real carriers often hop as small polarons, while in our tests the holes' masses of nine semiconductors were 13% off HSE06's."}}, "run_times": {"this_property": ["r²SCAN+rVV10 single point with band energies, 5 runs (12 atoms, 48 k-points): from 6 s (bands at 35 k-points) to 39 s (bands at 239 k-points) on 16 vCPUs, summing to 1.7 min.", "BoltzTraP2, band interpolation and Boltzmann transport (12 atoms, 5 bands, 491 irreducible k-points): 4 s on 4 vCPUs (Intel Xeon).", "Together these used 27 vCPU-minutes."]}}